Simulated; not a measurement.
{"formula": "LaZnAlGe2", "space_group": "P3m1", "property": "Bader charges", "method": {"name": "r²SCAN, with Bader's analysis of the density", "program": "our DFT code", "known_error": "In our tests on over 100 crystals, our DFT code's and VASP's mean charges of an element differed by 0.01 e in the median, and by about 0.3 e at most, in perchlorates, where our DFT code's match a calculation with all the electrons."}, "notes": ["Sites are numbered by element in the order of the structure's list, and are given only where an element's atoms differ by 0.05 e or more.", "A Bader charge is not an oxidation state: in a salt it's usually smaller, and in an alloy it also counts how the atoms share the space.", "Our own script averages the atoms' charges, and gives any maximum of the density on a bond between two like atoms of a non-metal or metalloid to those atoms.", "Electrons between the atoms, as in an electride, count as an atom's unless the density has a maximum there."], "values": {"mean_charges_e": {"La": 1.52, "Zn": 0.22, "Al": 1.7, "Ge": -1.72}, "charges_of_unlike_sites_e": {"Ge1": -2.05, "Ge2": -1.39}, "mean_basin_volumes_Å3": {"La": 22.9, "Zn": 17.0, "Al": 10.0, "Ge": 30.8}}, "structure": {"cell": {"a": 4.25, "c": 7.118}, "sites": [["La", "1a", 0, 0, 0], ["Zn", "1b", "1/3", "2/3", 0.3482], ["Al", "1c", "2/3", "1/3", 0.6163], ["Ge", "1b", "1/3", "2/3", 0.7298], ["Ge", "1c", "2/3", "1/3", 0.2593]], "relaxed_in": "r²SCAN", "starting_structure": "a guess, made by putting other elements into another crystal's structure, and relaxing or resizing it with learned potentials"}, "ground_state": {"method": "r²SCAN", "program": "our DFT code", "energy_above_hull_meV_per_atom": 0, "magnetic_order": "none"}, "run_times": {"this_property": ["Our DFT code, r²SCAN single point with Bader charges (5 atoms, 972 k-points): 23 s on 4 vCPUs (AMD EPYC)."]}}